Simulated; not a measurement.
{"material": "F-43m InP(110) on I-43d Bi₄Si₃O₁₂(110)", "family": "junctions of semiconductors and insulators", "design": {"substrate": "Bi4Si3O12", "film": "InP", "fit": 1}, "method": "One abrupt interface between two stoichiometric slabs in vacuum, at 0 K, with the film strained to the substrate. Indices are on the axes of each space group's standard setting. Each crystal was relaxed beforehand in r²SCAN+rVV10 in VASP. The learned potential PET-MAD ranked its faces and endings, and with D3 chose the arrangement, and but for magnetic metals and some other magnets set the film's thinning and inner displacements and each slab's far face, which DFT holds as they are. r²SCAN+rVV10 in our DFT code (PAW, 480 eV, dipole correction) relaxed up to 6 Å on each side of the interface, and the same atoms of each slab alone, for up to three pairs of endings. The values are those of the pair with the highest work of separation less the cost of its two cuts, which is the potential's less what the bare slabs gain in DFT. Band edges are those of the unstrained bulk crystals in HSE06, plus any spin–orbit shift, lined up by the atoms' potentials in each slab's middle, and followed to the interface along any field there. The spin–orbit shifts of Bi₄Si₃O₁₂ are HSE06's own, on that build. They're how far the whole zone's edges move, against the mean potential, when the coupling is turned on. The spin–orbit shifts of InP are from r²SCAN in VASP.", "check_against_measurements": {"summary": "The valence offsets were compared with published measurements on 103 pairs, whatever face was measured, and the conduction offsets on 40, many of them derived from measured gaps. They were 0.91 and 0.93 eV off (root mean square). Half of the valence offsets were within 0.38 eV, but 19 missed by over 1 eV, and the worst by 3.9 eV. Sorted afterwards, those with a face that is said to be made neutral by a partly filled plane, or with a warning of a field, did no better than predicting no change, and those with a gap of over 6 eV were about 1.2 eV off. The work and the dipole are unchecked. About a fifth of the library was added after this comparison: most of its magnets, ordered alloys and semimetals, every crystal of over 24 atoms, and those with Pr, Nd or a noble gas.", "properties": {"valence offset": {"bar": "missed, with a mean error in a change of 0.92 eV, against a bar of 0.35 and 1.76 for predicting no change", "least_change_taken_as_resolved": "0.95 eV"}, "conduction offset": {"bar": "missed, with a mean error in a change of 0.70 eV, against a bar of 0.35 and 1.42 for predicting no change", "least_change_taken_as_resolved": "0.95 eV"}}}, "known_limit": "Our DFT code often warns that a k-mesh, which is shifted off Γ, lacks the crystal's symmetry. For 107 bulk crystals with that warning, the HSE06 gaps were within 0.1 eV of VASP's. Its effect on the slabs is untested.", "warnings": ["Only those faces of Bi₄Si₃O₁₂ that have small cells were tried, so it may have one of lower energy.", "Nothing tests how far the two crystals would react in time, or whether this interface could be grown. Other faces, endings or oxygen contents can give very different values."], "caution": "Some of these results are doubtful; see the notes after them.", "substrate": {"formula": "Bi4Si3O12", "space_group": "I-43d", "lattice_lengths_A": [10.239, 10.239, 10.239], "face": "(110)", "cells_in_the_ending": 1, "outer_planes_before_relaxing": "O, Bi at 0.6 Å, O at 1.1 Å, BiSiO₂ at 1.7 Å (the cut goes through a plane of Bi₂, and leaves it partly filled, with Bi)", "on_the_relaxed_bare_face": "each element's outermost atom lies at a depth of 0.0 Å for O, 0.7 Å for Bi and 1.3 Å for Si", "hse06_gap_eV": 4.69, "r2scan_rvv10_gap_without_spin_orbit_coupling_eV": 4.54, "spin_orbit_coupling_included": true, "bare_ionisation_energy_eV": 7.23, "bare_electron_affinity_eV": 2.54}, "film": {"formula": "InP", "space_group": "F-43m", "lattice_lengths_A": [5.886, 5.886, 5.886], "face": "(110)", "cells_in_the_ending": 1, "outer_planes_before_relaxing": "InP, InP at 2.1 Å", "on_the_relaxed_bare_face": "each element's outermost atom lies at a depth of 0.0 Å for P and 0.7 Å for In", "note": "The lattice lengths are the unstrained crystal's, and the bare levels the strained film's.", "hse06_gap_eV": 1.38, "r2scan_rvv10_gap_without_spin_orbit_coupling_eV": 1.06, "spin_orbit_coupling_included": true, "bare_ionisation_energy_eV": 5.62, "bare_electron_affinity_eV": 4.24}, "fit": "6 cells of InP(110) on 2 of Bi₄Si₃O₁₂(110), with [1-1-1] along [001], in 148.3 Å² and 322 atoms; the film is strained by +0.4% and +0.4% in the plane and −0.2% along its normal", "values": {"valence_offset_eV": 1.7, "conduction_offset_eV": -1.61, "work_of_separation_J_per_m2": 0.56, "shortest_distance_across_A": 1.63, "interface_dipole_eV": 0.1, "alignment": "straddling (type I), with the lower conduction edge in InP and the higher valence edge in InP"}, "standard_errors": {}, "definitions": {"valence_offset_eV": "The film's valence edge less the substrate's.", "conduction_offset_eV": "The film's conduction edge less the substrate's.", "work_of_separation_J_per_m2": "The energy to part the interface into two relaxed slabs, with the film still strained.", "shortest_distance_across_A": "The shortest distance between an atom of the substrate and one of the film.", "interface_dipole_eV": "How far joining raises the film's levels against the substrate's, from where a common vacuum level puts them."}, "search": ["the learned potential PET-MAD, with D3's dispersion, relaxed 32 placings, and has a work of separation of 0.54 J/m² for this one", "Bi₄Si₃O₁₂ ends, before relaxing and in one cell of its face, in O, Bi at 0.6 Å, O at 1.1 Å, BiSiO₂ at 1.7 Å (the cut goes through a plane of Bi₂, and leaves it partly filled, with Bi)", "InP ends, before relaxing and in one cell of its face, in InP, InP at 2.1 Å"], "other_endings": [], "bonding": "shortest distance across 1.63 Å (P–O, the film's atom first); contacts within 1.17 times their covalent radii and 0.7 Å of both atoms' shortest: P–O 0.7 per nm² at 1.63 Å, In–O 2.0 per nm² at 2.14–2.28 Å, P–Bi 1.3 per nm² at 2.72–2.74 Å, In–Bi 0.7 per nm² at 2.96 Å", "structure": {"cell_A": [[5.911, 8.36, 0.0], [-11.823, 8.36, 0.0], [0.0, 0.0, 56.0]], "symbols": "O Bi O Si O O Bi O O Si O O Bi O O Si O O Bi Bi O O Si O O Bi O O Si O O Bi O O Si O O Bi Bi O O Si O O Bi O O Si O O Bi O O Si O O Bi Bi O O Si O O Bi O O Si O O Bi O O Si O O Bi Bi O O Si O O Bi O O Si O O Bi O O Si O Bi O O Bi O Si O O Bi O O Si O O Bi O O Si O O Bi Bi O O Si O O Bi O O Si O O Bi O O Si O O Bi Bi O O Si O O Bi O O Si O O Bi O O Si O O Bi Bi O O Si O O Bi O O Si O O Bi O O Si O O Bi Bi O O Si O O Bi O O Si O O Bi O O Si O Bi O In P In P In P In P In P In P In P In P In P In P In P In P In P In P In P In P In P In P In P In P In P In P In P In P In P In P In P In P In P In P In P In P In P In P In P In P In P In P In P In P In P In P In P In P In P In P In P In P In P In P In P In P In P In P In P In P In P In P In P In P In P In P In P In P In P In P", "substrate_atoms": 190, "positions_from_the_learned_potential_A": [[-1.24, 4.66, 7.39], [-6.41, 13.18, 8.11], [-7.72, 11.58, 8.35], [-0.74, 3.81, 8.67], [-0.19, 2.3, 8.53], [-5.17, 12.06, 9.43], [0.67, 7.05, 9.01], [-7.64, 9.06, 9.26], [4.49, 8.1, 9.51], [-8.01, 10.59, 9.61], [0.28, 4.7, 9.61], [-9.59, 10.73, 10.04], [0.36, 1.0, 10.05], [-6.96, 13.91, 10.19], [2.39, 6.4, 10.04], [3.93, 6.91, 10.41], [-0.51, 7.37, 10.73], [-7.22, 11.0, 10.99], [-5.74, 12.49, 11.58], [1.61, 4.24, 11.29], [0.07, 2.56, 11.79], [3.82, 7.35, 11.97], [-0.73, 6.8, 12.25], [-5.27, 14.86, 12.45], [0.09, 5.42, 12.48], [-6.94, 9.03, 12.51], [-5.26, 10.43, 12.78], [-7.31, 12.96, 13.04], [-0.73, 2.07, 13.17], [-0.2, 7.9, 13.32], [-0.2, 0.61, 13.59], [-6.91, 15.31, 13.8], [2.12, 4.02, 13.84], [-7.96, 10.41, 13.87], [-8.13, 12.02, 14.07], [2.76, 8.21, 14.38], [-0.57, 3.07, 14.46], [0.48, 4.92, 14.97], [-9.87, 9.1, 14.97], [-2.05, 7.25, 15.49], [-7.59, 12.39, 15.56], [2.22, 7.84, 15.88], [2.38, 6.23, 16.08], [0.64, 8.2, 16.11], [-5.43, 11.13, 16.15], [-1.68, 4.79, 16.36], [1.28, 3.72, 16.62], [-2.22, 6.27, 16.78], [-5.79, 8.72, 16.94], [-6.75, 14.65, 17.21], [3.43, 4.86, 17.42], [-10.22, 9.61, 17.46], [-3.79, 10.59, 17.49], [0.74, 2.61, 17.69], [-6.48, 11.61, 18.0], [-1.35, 6.75, 18.08], [-8.83, 8.36, 18.59], [-4.39, 8.36, 18.59], [3.08, 6.75, 19.11], [0.91, 3.25, 19.18], [-6.65, 10.97, 19.5], [-8.22, 10.59, 19.7], [-5.79, 9.61, 19.73], [-1.0, 4.86, 19.77], [0.64, 6.29, 19.98], [-10.2, 8.73, 20.3], [2.2, 6.28, 20.4], [-6.1, 12.08, 20.55], [2.73, 4.8, 20.84], [-9.87, 11.08, 21.03], [5.11, 8.23, 21.19], [-2.07, 6.18, 21.15], [-2.16, 7.79, 21.41], [-0.22, 4.04, 21.62], [2.33, 7.24, 21.78], [-5.4, 9.19, 22.22], [-7.01, 13.29, 22.08], [-7.95, 11.35, 22.67], [-1.62, 8.06, 22.95], [-0.66, 3.84, 23.16], [-0.33, 2.25, 23.45], [-5.29, 12.49, 23.22], [0.83, 6.99, 23.67], [-7.37, 8.91, 23.57], [4.24, 8.06, 23.98], [-7.87, 10.41, 24.02], [-0.04, 4.92, 24.17], [-9.32, 10.28, 24.73], [-11.14, 9.22, 24.63], [-7.57, 13.8, 24.48], [2.26, 6.88, 25.45], [3.89, 6.93, 25.11], [-6.77, 10.97, 25.07], [-5.92, 12.85, 25.44], [4.91, 7.1, 26.35], [-4.19, 13.02, 7.39], [-3.45, 4.82, 8.11], [1.14, 11.58, 8.35], [-3.69, 12.17, 8.67], [-3.14, 10.66, 8.53], [-2.22, 3.7, 9.43], [-8.19, 7.05, 9.01], [1.23, 9.06, 9.26], [-4.37, 8.1, 9.51], [0.85, 10.59, 9.61], [-2.67, 13.06, 9.61], [-0.72, 10.73, 10.04], [-2.6, 9.36, 10.05], [-4.01, 5.55, 10.19], [-6.48, 6.4, 10.04], [-4.94, 6.91, 10.41], [-9.37, 7.37, 10.73], [1.65, 11.0, 10.99], [-2.78, 4.13, 11.58], [-1.34, 12.6, 11.29], [-2.89, 10.92, 11.79], [-5.05, 7.35, 11.97], [-9.6, 6.8, 12.25], [-2.31, 6.5, 12.45], [-2.86, 13.78, 12.48], [1.93, 9.03, 12.51], [-2.31, 2.07, 12.78], [-4.35, 4.6, 13.04], [-3.69, 10.43, 13.17], [-9.06, 7.9, 13.32], [-3.15, 8.97, 13.59], [-3.95, 6.95, 13.8], [-0.84, 12.38, 13.84], [0.91, 10.41, 13.87], [-5.17, 3.66, 14.07], [-6.11, 8.21, 14.38], [-3.53, 11.43, 14.46], [-2.48, 13.28, 14.97], [-1.0, 9.1, 14.97], [-5.0, 15.61, 15.49], [-4.63, 4.03, 15.56], [-6.65, 7.84, 15.88], [-6.48, 6.23, 16.08], [-8.22, 8.2, 16.11], [-2.48, 2.77, 16.15], [-4.63, 13.15, 16.36], [-1.68, 12.08, 16.62], [-5.17, 14.63, 16.78], [3.08, 8.72, 16.94], [-3.79, 6.29, 17.21], [-5.43, 4.86, 17.42], [-1.35, 9.61, 17.46], [-0.84, 2.23, 17.49], [-2.22, 10.97, 17.69], [-3.53, 3.25, 18.0], [-4.31, 15.11, 18.08], [0.04, 8.36, 18.59], [4.47, 8.36, 18.59], [-5.79, 6.75, 19.11], [-2.05, 11.61, 19.18], [2.22, 10.97, 19.5], [0.64, 10.59, 19.7], [3.08, 9.61, 19.73], [-3.95, 13.22, 19.77], [-8.22, 6.29, 19.98], [-1.25, 8.67, 20.38], [-6.65, 6.25, 20.37], [-3.16, 3.73, 20.56], [-6.08, 4.78, 20.81], [-1.01, 11.08, 21.03], [-3.71, 8.22, 21.18], [-5.02, 14.6, 21.1], [-11.05, 7.83, 21.38], [-3.11, 12.42, 21.59], [-6.44, 7.18, 21.71], [3.48, 9.15, 22.27], [-4.04, 4.92, 22.09], [0.92, 11.41, 22.62], [-10.48, 8.16, 22.88], [-3.69, 12.17, 23.09], [-3.59, 10.53, 23.32], [-2.33, 3.85, 23.38], [-8.01, 6.72, 23.36], [1.4, 9.16, 23.82], [-4.55, 8.06, 23.92], [0.67, 10.61, 24.02], [-2.91, 13.09, 24.14], [-0.91, 10.52, 24.27], [-2.48, 9.18, 24.56], [-3.7, 5.77, 24.77], [-6.35, 6.13, 24.51], [-4.95, 6.81, 24.86], [1.26, 11.48, 25.28], [-2.81, 3.97, 25.52], [-4.99, 7.4, 26.43], [-4.57, 11.72, 47.96], [-4.98, 6.61, 48.61], [-5.42, 7.85, 46.4], [-3.94, 9.93, 46.31], [-4.44, 11.34, 44.22], [-4.93, 6.47, 44.27], [-5.41, 7.84, 42.18], [-3.93, 9.93, 42.17], [-4.43, 11.33, 40.1], [-4.92, 6.44, 40.1], [-5.41, 7.84, 38.02], [-3.93, 9.93, 38.02], [-4.43, 11.33, 35.95], [-4.92, 6.44, 35.94], [-5.41, 7.84, 33.87], [-3.93, 9.93, 33.87], [-4.43, 11.35, 31.86], [-4.93, 6.42, 31.8], [-5.47, 7.88, 29.8], [-3.82, 9.8, 29.86], [-4.48, 11.61, 28.35], [-4.84, 6.43, 27.73], [1.34, 7.54, 47.96], [0.93, 2.43, 48.61], [0.49, 3.67, 46.4], [1.97, 5.75, 46.31], [1.47, 7.16, 44.22], [0.98, 2.29, 44.27], [0.5, 3.66, 42.18], [1.98, 5.75, 42.17], [1.49, 7.15, 40.1], [0.99, 2.26, 40.1], [0.5, 3.66, 38.02], [1.98, 5.75, 38.02], [1.49, 7.15, 35.95], [0.99, 2.26, 35.94], [0.5, 3.66, 33.87], [1.98, 5.75, 33.87], [1.5, 7.12, 31.75], [1.0, 2.32, 31.76], [0.53, 3.66, 29.61], [1.93, 5.83, 29.55], [1.59, 7.49, 27.54], [0.79, 2.26, 27.47], [-8.51, 10.32, 47.96], [-3.01, 13.57, 48.61], [-3.45, 14.82, 46.4], [-7.88, 8.54, 46.31], [-8.38, 9.95, 44.22], [-2.96, 13.44, 44.27], [-3.44, 14.81, 42.18], [-7.87, 8.53, 42.17], [-8.37, 9.93, 40.1], [-2.95, 13.41, 40.1], [-3.44, 14.81, 38.02], [-7.87, 8.53, 38.02], [-8.37, 9.93, 35.95], [-2.95, 13.41, 35.94], [-3.44, 14.81, 33.87], [-7.87, 8.53, 33.87], [-8.39, 9.92, 31.8], [-2.95, 13.43, 31.78], [-3.45, 14.79, 29.66], [-7.91, 8.53, 29.66], [-8.62, 10.23, 27.89], [-3.09, 13.49, 27.45], [-2.6, 6.14, 47.96], [2.9, 9.39, 48.61], [2.46, 10.64, 46.4], [-1.97, 4.36, 46.31], [-2.47, 5.77, 44.22], [2.95, 9.26, 44.27], [2.47, 10.63, 42.18], [-1.96, 4.35, 42.17], [-2.46, 5.75, 40.1], [2.96, 9.23, 40.1], [2.47, 10.63, 38.02], [-1.96, 4.35, 38.02], [-2.46, 5.75, 35.95], [2.96, 9.23, 35.94], [2.47, 10.63, 33.87], [-1.96, 4.35, 33.87], [-2.44, 5.81, 31.86], [2.96, 9.24, 31.78], [2.48, 10.62, 29.7], [-1.92, 4.34, 29.83], [-2.29, 6.03, 28.07], [2.94, 9.62, 27.46], [-0.63, 0.57, 47.96], [-6.95, 12.18, 48.61], [-7.39, 13.43, 46.4], [-5.91, 15.5, 46.31], [5.41, 8.56, 44.22], [-6.9, 12.04, 44.27], [-7.38, 13.42, 42.18], [-5.9, 15.5, 42.17], [5.43, 8.54, 40.1], [-6.89, 12.02, 40.1], [-7.38, 13.42, 38.02], [-5.9, 15.5, 38.02], [5.43, 8.54, 35.95], [-6.89, 12.02, 35.94], [-7.38, 13.42, 33.87], [-5.9, 15.5, 33.87], [5.43, 8.6, 31.84], [-6.9, 12.0, 31.82], [-7.46, 13.52, 29.86], [-5.89, 15.49, 29.83], [5.17, 8.56, 27.91], [-6.9, 12.06, 27.89], [-6.54, 4.75, 47.96], [-1.04, 8.0, 48.61], [-1.48, 9.25, 46.4], [0.0, 11.32, 46.31], [-0.5, 12.74, 44.22], [-0.99, 7.86, 44.27], [-1.47, 9.24, 42.18], [0.01, 11.32, 42.17], [-0.49, 12.72, 40.1], [-0.98, 7.84, 40.1], [-1.47, 9.24, 38.02], [0.01, 11.32, 38.02], [-0.49, 12.72, 35.95], [-0.98, 7.84, 35.94], [-1.47, 9.24, 33.87], [0.01, 11.32, 33.87], [-0.51, 12.7, 31.81], [-0.94, 7.87, 31.76], [-1.34, 9.16, 29.58], [0.01, 11.32, 29.7], [-0.7, 12.9, 27.87], [-0.93, 7.95, 27.31]], "relaxed_positions_A": [[-1.24, 4.66, 7.39], [-6.41, 13.18, 8.11], [-7.72, 11.58, 8.35], [-0.74, 3.81, 8.67], [-0.19, 2.3, 8.53], [-5.17, 12.06, 9.43], [0.67, 7.05, 9.01], [-7.64, 9.06, 9.26], [4.49, 8.1, 9.51], [-8.01, 10.59, 9.61], [0.28, 4.7, 9.61], [-9.59, 10.73, 10.04], [0.36, 1.0, 10.05], [-6.96, 13.91, 10.19], [2.39, 6.4, 10.04], [3.93, 6.91, 10.41], [-0.51, 7.37, 10.73], [-7.22, 11.0, 10.99], [-5.74, 12.49, 11.58], [1.61, 4.24, 11.29], [0.07, 2.56, 11.79], [3.82, 7.35, 11.97], [-0.73, 6.8, 12.25], [-5.27, 14.86, 12.45], [0.09, 5.42, 12.48], [-6.94, 9.03, 12.51], [-5.26, 10.43, 12.78], [-7.31, 12.96, 13.04], [-0.73, 2.07, 13.17], [-0.2, 7.9, 13.32], [-0.2, 0.61, 13.59], [-6.91, 15.31, 13.8], [2.12, 4.02, 13.84], [-7.96, 10.41, 13.87], [-8.13, 12.02, 14.07], [2.76, 8.21, 14.38], [-0.57, 3.07, 14.46], [0.48, 4.92, 14.97], [-9.87, 9.1, 14.97], [-2.05, 7.25, 15.49], [-7.59, 12.39, 15.56], [2.22, 7.84, 15.88], [2.38, 6.23, 16.08], [0.64, 8.2, 16.11], [-5.43, 11.13, 16.15], [-1.68, 4.79, 16.36], [1.28, 3.72, 16.62], [-2.22, 6.27, 16.78], [-5.79, 8.72, 16.94], [-6.75, 14.65, 17.21], [3.43, 4.86, 17.42], [-10.22, 9.61, 17.46], [-3.79, 10.59, 17.49], [0.74, 2.61, 17.69], [-6.48, 11.61, 18.0], [-1.35, 6.75, 18.08], [-8.83, 8.36, 18.59], [-4.39, 8.36, 18.59], [3.08, 6.75, 19.11], [0.91, 3.25, 19.18], [-6.65, 10.97, 19.5], [-8.22, 10.59, 19.7], [-5.79, 9.61, 19.73], [-1.0, 4.86, 19.77], [0.64, 6.29, 19.98], [-10.23, 8.72, 20.25], [2.19, 6.28, 20.41], [-6.11, 12.06, 20.57], [2.73, 4.8, 20.83], [-9.9, 11.09, 21.04], [5.09, 8.25, 21.17], [-1.93, 6.2, 21.22], [-2.14, 7.81, 21.4], [-0.11, 4.04, 21.55], [2.33, 7.25, 21.78], [-5.37, 9.19, 22.2], [-7.04, 13.28, 22.09], [-8.08, 11.42, 22.84], [-1.64, 8.15, 22.95], [-0.57, 3.86, 23.1], [-0.03, 2.32, 23.39], [-5.29, 12.52, 23.18], [0.73, 7.06, 23.65], [-7.39, 8.94, 23.45], [4.29, 8.12, 23.95], [-7.79, 10.39, 24.09], [0.1, 4.97, 24.05], [-9.07, 10.07, 25.09], [-11.17, 9.17, 24.6], [-7.56, 13.83, 24.42], [2.28, 6.91, 25.36], [3.9, 6.95, 25.03], [-6.56, 10.93, 24.99], [-5.88, 12.92, 25.42], [4.93, 7.11, 26.27], [-4.19, 13.02, 7.39], [-3.45, 4.82, 8.11], [1.14, 11.58, 8.35], [-3.69, 12.17, 8.67], [-3.14, 10.66, 8.53], [-2.22, 3.7, 9.43], [-8.19, 7.05, 9.01], [1.23, 9.06, 9.26], [-4.37, 8.1, 9.51], [0.85, 10.59, 9.61], [-2.67, 13.06, 9.61], [-0.72, 10.73, 10.04], [-2.6, 9.36, 10.05], [-4.01, 5.55, 10.19], [-6.48, 6.4, 10.04], [-4.94, 6.91, 10.41], [-9.37, 7.37, 10.73], [1.65, 11.0, 10.99], [-2.78, 4.13, 11.58], [-1.34, 12.6, 11.29], [-2.89, 10.92, 11.79], [-5.05, 7.35, 11.97], [-9.6, 6.8, 12.25], [-2.31, 6.5, 12.45], [-2.86, 13.78, 12.48], [1.93, 9.03, 12.51], [-2.31, 2.07, 12.78], [-4.35, 4.6, 13.04], [-3.69, 10.43, 13.17], [-9.06, 7.9, 13.32], [-3.15, 8.97, 13.59], [-3.95, 6.95, 13.8], [-0.84, 12.38, 13.84], [0.91, 10.41, 13.87], [-5.17, 3.66, 14.07], [-6.11, 8.21, 14.38], [-3.53, 11.43, 14.46], [-2.48, 13.28, 14.97], [-1.0, 9.1, 14.97], [-5.0, 15.61, 15.49], [-4.63, 4.03, 15.56], [-6.65, 7.84, 15.88], [-6.48, 6.23, 16.08], [-8.22, 8.2, 16.11], [-2.48, 2.77, 16.15], [-4.63, 13.15, 16.36], [-1.68, 12.08, 16.62], [-5.17, 14.63, 16.78], [3.08, 8.72, 16.94], [-3.79, 6.29, 17.21], [-5.43, 4.86, 17.42], [-1.35, 9.61, 17.46], [-0.84, 2.23, 17.49], [-2.22, 10.97, 17.69], [-3.53, 3.25, 18.0], [-4.31, 15.11, 18.08], [0.04, 8.36, 18.59], [4.47, 8.36, 18.59], [-5.79, 6.75, 19.11], [-2.05, 11.61, 19.18], [2.22, 10.97, 19.5], [0.64, 10.59, 19.7], [3.08, 9.61, 19.73], [-3.95, 13.22, 19.77], [-8.22, 6.29, 19.98], [-1.25, 8.68, 20.35], [-6.64, 6.23, 20.37], [-3.12, 3.7, 20.55], [-6.1, 4.77, 20.79], [-0.96, 11.16, 21.06], [-3.71, 8.18, 21.14], [-5.04, 14.61, 21.08], [-11.06, 7.84, 21.34], [-3.1, 12.45, 21.57], [-6.43, 7.19, 21.69], [3.42, 9.19, 22.23], [-3.82, 4.9, 22.38], [0.87, 11.52, 22.8], [-10.47, 8.2, 22.83], [-3.69, 12.2, 23.07], [-3.55, 10.57, 23.29], [-2.2, 3.76, 23.25], [-8.02, 6.76, 23.27], [1.44, 9.22, 23.81], [-4.61, 8.13, 23.91], [0.68, 10.64, 24.16], [-2.92, 13.12, 24.12], [-0.9, 10.49, 24.45], [-2.53, 9.2, 24.6], [-3.83, 5.71, 24.57], [-6.47, 6.25, 24.55], [-4.97, 6.8, 24.78], [1.3, 11.35, 25.5], [-2.49, 2.86, 25.76], [-4.94, 7.34, 26.37], [-4.64, 11.57, 47.81], [-5.05, 6.46, 48.46], [-5.49, 7.71, 46.26], [-4.01, 9.78, 46.16], [-4.51, 11.2, 44.07], [-5.0, 6.32, 44.13], [-5.48, 7.69, 42.03], [-4.0, 9.78, 42.03], [-4.5, 11.18, 39.95], [-4.99, 6.29, 39.95], [-5.48, 7.69, 37.88], [-4.0, 9.78, 37.88], [-4.5, 11.18, 35.8], [-4.99, 6.29, 35.8], [-5.48, 7.69, 33.72], [-4.0, 9.78, 33.72], [-4.47, 11.18, 31.68], [-5.04, 6.27, 31.66], [-5.59, 7.67, 29.59], [-3.89, 9.59, 29.7], [-4.52, 11.39, 28.16], [-4.78, 6.27, 27.59], [1.27, 7.39, 47.81], [0.86, 2.28, 48.46], [0.42, 3.53, 46.26], [1.9, 5.6, 46.16], [1.4, 7.02, 44.07], [0.91, 2.14, 44.13], [0.43, 3.51, 42.03], [1.91, 5.6, 42.03], [1.42, 7.0, 39.95], [0.92, 2.11, 39.95], [0.43, 3.51, 37.88], [1.91, 5.6, 37.88], [1.42, 7.0, 35.8], [0.92, 2.11, 35.8], [0.43, 3.51, 33.72], [1.91, 5.6, 33.72], [1.4, 6.98, 31.61], [0.96, 2.16, 31.63], [0.37, 3.55, 29.55], [1.88, 5.67, 29.44], [1.44, 7.28, 27.41], [0.58, 2.22, 27.38], [-8.58, 10.18, 47.81], [-3.08, 13.42, 48.46], [-3.52, 14.67, 46.26], [-7.95, 8.39, 46.16], [-8.45, 9.8, 44.07], [-3.03, 13.29, 44.13], [-3.51, 14.66, 42.03], [-7.94, 8.38, 42.03], [-8.44, 9.78, 39.95], [-3.02, 13.26, 39.95], [-3.51, 14.66, 37.88], [-7.94, 8.38, 37.88], [-8.44, 9.78, 35.8], [-3.02, 13.26, 35.8], [-3.51, 14.66, 33.72], [-7.94, 8.38, 33.72], [-8.43, 9.72, 31.56], [-3.02, 13.28, 31.63], [-3.43, 14.61, 29.46], [-8.01, 8.45, 29.31], [-8.75, 10.18, 27.34], [-3.1, 13.27, 27.26], [-2.67, 6.0, 47.81], [2.83, 9.24, 48.46], [2.39, 10.49, 46.26], [-2.04, 4.21, 46.16], [-2.54, 5.62, 44.07], [2.88, 9.11, 44.13], [2.4, 10.48, 42.03], [-2.03, 4.2, 42.03], [-2.53, 5.6, 39.95], [2.89, 9.08, 39.95], [2.4, 10.48, 37.88], [-2.03, 4.2, 37.88], [-2.53, 5.6, 35.8], [2.89, 9.08, 35.8], [2.4, 10.48, 33.72], [-2.03, 4.2, 33.72], [-2.54, 5.69, 31.7], [2.9, 9.06, 31.7], [2.37, 10.62, 29.77], [-2.05, 4.3, 29.69], [-2.35, 5.36, 27.34], [2.86, 9.36, 27.68], [-0.7, 0.42, 47.81], [-7.02, 12.03, 48.46], [-7.46, 13.28, 46.26], [-5.98, 15.36, 46.16], [5.34, 8.41, 44.07], [-6.97, 11.9, 44.13], [-7.45, 13.27, 42.03], [-5.97, 15.35, 42.03], [5.36, 8.39, 39.95], [-6.96, 11.87, 39.95], [-7.45, 13.27, 37.88], [-5.97, 15.35, 37.88], [5.36, 8.39, 35.8], [-6.96, 11.87, 35.8], [-7.45, 13.27, 33.72], [-5.97, 15.35, 33.72], [5.39, 8.45, 31.7], [-6.96, 11.82, 31.69], [-7.52, 13.34, 29.73], [-5.89, 15.29, 29.74], [5.18, 8.45, 27.92], [-6.96, 11.94, 27.72], [-6.61, 4.6, 47.81], [-1.11, 7.85, 48.46], [-1.55, 9.1, 46.26], [-0.07, 11.18, 46.16], [-0.57, 12.59, 44.07], [-1.06, 7.72, 44.13], [-1.54, 9.09, 42.03], [-0.06, 11.17, 42.03], [-0.56, 12.57, 39.95], [-1.05, 7.69, 39.95], [-1.54, 9.09, 37.88], [-0.06, 11.17, 37.88], [-0.56, 12.57, 35.8], [-1.05, 7.69, 35.8], [-1.54, 9.09, 33.72], [-0.06, 11.17, 33.72], [-0.6, 12.52, 31.62], [-1.03, 7.74, 31.59], [-1.41, 8.91, 29.3], [-0.11, 11.16, 29.48], [-0.61, 12.73, 27.49], [-1.04, 7.58, 27.07]], "largest_force_eV_per_A": 0.077}, "notes_on_the_results": {"warnings": ["Bi₄Si₃O₁₂'s bare levels, and so the dipole, are those of its partly filled plane, and may be far from a real surface's. So may the line-up, where the crystals hardly bond.", "The joined cell has rearranged, moving an atom of Bi in Bi₄Si₃O₁₂ by 1.4 Å, and another search could end elsewhere.", "Alone, the slab of Bi₄Si₃O₁₂ has rearranged, moving an atom of O by 1.2 Å. Its bare levels are that slab's, and the work is measured against it.", "The comparison with measurements had no search of the whole zone, and took every spin–orbit shift from r²SCAN, so it doesn't test how the edges of Bi₄Si₃O₁₂ are found here."]}, "run_times": ["structure search with the learned potential PET-MAD and D3 (322 atoms): 1,887 s on 16 vCPUs (AMD EPYC).", "r²SCAN+rVV10 potentials and edges of a bulk crystal in our DFT code, 2 runs (2 to 38 atoms): 13 to 25 s each on 16 vCPUs (AMD EPYC, Intel Xeon).", "HSE06 band edges of a bulk crystal in our DFT code (38 atoms): 42 s on 60 vCPUs (AMD EPYC).", "HSE06 band edges of a bulk crystal in our DFT code (2 atoms): 19 s on 16 vCPUs (Intel Xeon).", "r²SCAN+rVV10 relaxation of a slab in our DFT code (322 atoms): 1,562 s on 60 vCPUs (AMD EPYC).", "r²SCAN+rVV10 single point of a slab in our DFT code (322 atoms): 288 s on 60 vCPUs (AMD EPYC).", "r²SCAN+rVV10 relaxation of a slab in our DFT code, 2 runs (132 to 190 atoms): 300 to 312 s each on 16 vCPUs (Intel Xeon).", "r²SCAN+rVV10 single point of a slab in our DFT code, 2 runs (132 to 190 atoms): 78 to 119 s each on 16 vCPUs (AMD EPYC).", "HSE06 band edges of Bi₄Si₃O₁₂, at listed points and over the zone, in our DFT code (38 atoms): 83 s on 16 vCPUs (Intel Xeon).", "HSE06 band edges of Bi₄Si₃O₁₂ over the zone, without and with spin–orbit coupling, each started from r²SCAN, in our DFT code (38 atoms): 3,776 s on 16 vCPUs (Intel Xeon).", "HSE06 band edges of InP, at listed points and over the zone, in our DFT code (2 atoms): 7 s on 16 vCPUs (AMD EPYC)."]}